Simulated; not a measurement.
{"material": "Pnma Ni₂Si(100) on I-42d SiO₂(110)", "family": "metals on semiconductors and insulators", "design": {"substrate": "SiO2 I-42d", "film": "Ni2Si", "fit": 1}, "method": "One abrupt interface between two stoichiometric slabs in vacuum, at 0 K, with the film strained to the substrate. Indices are on the axes of each space group's standard setting. Each crystal was relaxed beforehand in r²SCAN+rVV10 in VASP. The learned potential PET-MAD ranked its faces and endings, and with D3 chose the arrangement, and but for magnetic metals and some other magnets set the film's thinning and inner displacements and each slab's far face, which DFT holds as they are. r²SCAN+rVV10 in our DFT code (PAW, 480 eV, dipole correction) relaxed up to 6 Å on each side of the interface, and the same atoms of each slab alone, for up to three pairs of endings. The values are those of the pair with the highest work of separation less the cost of its two cuts, which is the potential's less what the bare slabs gain in DFT. That pair's bare substrate is then looked up in a table, made once beforehand, of the slabs that this library's calculations relaxed for the same cut of that face. The lowest in the same cell and on the same k-mesh is taken, unless one on another mesh, or in a smaller cell that tiles this one, is clearly lower. Any with more paired anions is passed over. The table's slab is run as it stands, in this cell and on this k-mesh, and here it's 0.98 J/m² lower than the search's own. So the work of separation, the substrate's bare levels and the dipole are that slab's. The bare film is the search's own, and may not be its lowest. The field that carries the joined cell's band edges to the interface is still fitted with the search's own slab. Band edges are those of the unstrained bulk crystals in HSE06, plus any spin–orbit shift, lined up by the atoms' potentials in each slab's middle, and followed to the interface along any field there.", "check_against_measurements": {"summary": "The barriers were compared with published measurements on 249 pairs, whatever face was measured and with a pair's two barriers related by its measured gap, and were 0.45 eV off for electrons and 0.53 for holes (root mean square), with the largest misses on wide gaps. Their differences between two substrates under one metal beat predicting none, though for electrons only narrowly without the gaps of over 5 eV, but those between two metals on one substrate didn't: they were 0.44 eV off against 0.38, though 70% of those measured at 0.2 eV or more had the right sign. The works were compared with those of 62 pairs, mostly from liquid drops on ceramics or glass and then raised by 28% (the median by which the solid metals' calculated surface energies exceed their liquids' measured surface tensions), and were 0.76 J/m² too high on average, most of all on nitrides, SiC and diamond, and their differences were worse than predicting none (1.04 against 0.54 J/m²). The dipole is unchecked. Where two metals' barriers were calculated to differ by 0.65 eV or more, the measured difference was typically a third of that, so a ranking of metals is the calculation's, and may not hold in real contacts. The 25 electron barriers that were calculated at 0.6 eV or less, with 1.5 eV or more for holes, were 0.5 eV too low on average. About a fifth of the library was added after this comparison: most of its magnets, ordered alloys and semimetals, every crystal of over 24 atoms, and those with Pr, Nd or a noble gas. Eleven electron barriers with those metals, seven of them Cr's, were then 0.77 eV off, or 0.43 without Cr on BN, which was 2.2 eV too low. Three more were stopped unfinished.", "properties": {"electron barrier": {"bar": "missed, with an error in a change of substrate of 0.63 eV, against a bar of 0.40 and 1.31 for predicting no change", "least_change_taken_as_resolved": "0.65 eV"}, "hole barrier": {"bar": "missed, with an error in a change of substrate of 0.80 eV, against a bar of 0.40 and 1.71 for predicting no change", "least_change_taken_as_resolved": "0.8 eV"}}, "failed": {"a barrier's change between two metals on one substrate": "an error of 0.44 eV, against a bar of 0.40 and 0.38 for predicting no change", "work of separation": "an error in a change of 1.04 J/m², against a bar of 0.45 and 0.54 for predicting no change"}}, "known_limit": "Against measurements of liquid metals on crystals with a gap, this method's works of separation did worse than predicting no change. They are those of ideal, clean faces, and can be many times the measured ones, above all on diamond, SiC and nitrides. Our DFT code often warns that a k-mesh, which is shifted off Γ, lacks the crystal's symmetry. For 107 bulk crystals with that warning, the HSE06 gaps were within 0.1 eV of VASP's. Its effect on the slabs is untested.", "warnings": ["Nothing tests how far the two crystals would react in time, or whether this interface could be grown. Other faces, endings or oxygen contents can give very different values."], "caution": "Some of these results are doubtful; see the notes after them.", "substrate": {"formula": "SiO2", "space_group": "I-42d", "lattice_lengths_A": [4.886, 4.886, 7.298], "face": "(110)", "cells_in_the_ending": 1, "outer_planes_before_relaxing": "O, Si at 0.5 Å, O at 1.0 Å, O at 1.7 Å", "on_the_relaxed_bare_face": "each element's outermost atom lies at a depth of 0.0 Å for O and 1.2 Å for Si", "hse06_gap_eV": 7.83, "r2scan_rvv10_gap_without_spin_orbit_coupling_eV": 6.53, "spin_orbit_coupling_included": false, "bare_ionisation_energy_eV": 9.66, "bare_electron_affinity_eV": 1.83}, "film": {"formula": "Ni2Si", "space_group": "Pnma", "lattice_lengths_A": [4.913, 3.698, 6.996], "face": "(100)", "cells_in_the_ending": 1, "outer_planes_before_relaxing": "NiSi, NiSi at 0.7 Å, Ni at 1.4 Å, Ni at 1.8 Å", "on_the_relaxed_bare_face": "each element's outermost atom lies at a depth of 0.0 Å for Si and 0.0 Å for Ni", "note": "The lattice lengths are the unstrained crystal's, and the bare levels the strained film's.", "bare_work_function_eV": 4.74}, "fit": "2 cells of Ni₂Si(100) on 2 of SiO₂(110), with [001] along [1-10], in 50.4 Å² and 126 atoms; the film is strained by −1.2% and −1.3% in the plane and +2.1% along its normal", "values": {"electron_barrier_eV": 3.68, "hole_barrier_eV": 4.15, "work_of_separation_J_per_m2": 0.67, "shortest_distance_across_A": 1.68, "interface_dipole_eV": -0.78}, "standard_errors": {"electron_barrier_eV": 0.1, "hole_barrier_eV": 0.1, "work_of_separation_J_per_m2": 0.12, "shortest_distance_across_A": 0.01, "interface_dipole_eV": 0.19}, "definitions": {"electron_barrier_eV": "The substrate's conduction edge less the Fermi level.", "hole_barrier_eV": "The Fermi level less the substrate's valence edge.", "work_of_separation_J_per_m2": "The energy to part the interface into two relaxed slabs, with the film still strained.", "shortest_distance_across_A": "The shortest distance between an atom of the substrate and one of the film.", "interface_dipole_eV": "How far joining raises the film's levels against the substrate's, from where a common vacuum level puts them.", "standard_errors": "Rough allowances for tied endings or joined cells, a field in a slab, charge in r²SCAN's bands or a semimetal's gap on the k-mesh. They aren't statistical, and leave out the method's own error."}, "search": ["the learned potential PET-MAD, with D3's dispersion, relaxed 96 placings of 3 pairs of endings, and has a work of separation of 1.64 J/m² for this one, against its own bare slabs", "SiO₂ ends, before relaxing and in one cell of its face, in O, Si at 0.5 Å, O at 1.0 Å, O at 1.7 Å", "Ni₂Si ends, before relaxing and in one cell of its face, in NiSi, NiSi at 0.7 Å, Ni at 1.4 Å, Ni at 1.8 Å"], "other_endings": ["with Ni₂Si ending in Ni, NiSi at 0.7 Å, NiSi at 1.3 Å, Ni at 2.0 Å, the search's own cells rank 0.16 J/m² behind in the same DFT, and that pair was taken no further", "with Ni₂Si ending in Ni, Ni at 0.4 Å, NiSi at 1.1 Å, NiSi at 1.7 Å, the search's own cells rank 0.25 J/m² behind in the same DFT, and that pair was taken no further", "another pair of endings ties with the first, in this ranking or in the potential's alone, so its values could have come first"], "bonding": "shortest distance across 1.68 Å (Si–O, the film's atom first); contacts within 1.17 times their covalent radii and 0.7 Å of both atoms' shortest: Si–O 4.0 per nm² at 1.68–1.73 Å, Ni–O 2.0 per nm² at 2.14 Å, Ni–Si 4.0 per nm² at 2.28–2.29 Å", "structure": {"cell_A": [[4.75, 5.017, 0.0], [-5.3, 5.017, 0.0], [0.0, 0.0, 44.8]], "symbols": "O Si O O Si O O Si O O Si O O Si O O Si O O Si O O Si O O Si O O Si O O Si O O Si O O Si O O Si O O Si O O Si O O Si O O Si O O Si O O Si O O Si O O Si O Ni Ni Ni Si Si Ni Ni Ni Ni Si Si Ni Ni Ni Ni Si Si Ni Ni Ni Ni Si Si Ni Ni Ni Ni Si Si Ni Ni Ni Ni Si Si Ni Ni Ni Ni Si Si Ni Ni Ni Ni Si Si Ni Ni Ni Ni Si Si Ni Ni Ni Ni Si Si Ni", "substrate_atoms": 66, "positions_from_the_learned_potential_A": [[0.73, 2.08, 6.88], [1.91, 2.48, 7.73], [2.5, 3.94, 8.01], [-2.57, 6.5, 8.7], [-2.77, 4.99, 9.22], [0.75, 4.74, 9.75], [3.26, 4.74, 10.45], [-5.29, 5.02, 10.98], [0.19, 1.53, 11.46], [0.05, 4.03, 12.21], [-0.14, 2.51, 12.71], [-1.92, 7.26, 13.2], [0.86, 2.24, 13.94], [2.38, 2.51, 14.43], [2.56, 4.03, 14.92], [-2.6, 6.54, 15.67], [-2.79, 5.02, 16.16], [0.73, 4.75, 16.65], [3.24, 4.75, 17.4], [-5.3, 5.02, 17.89], [0.19, 1.53, 18.38], [0.05, 4.03, 19.12], [-0.14, 2.51, 19.61], [-1.93, 7.35, 20.13], [0.85, 2.22, 20.85], [2.35, 2.54, 21.36], [2.38, 4.04, 21.94], [-2.55, 6.54, 22.55], [-2.72, 5.0, 22.99], [0.83, 5.02, 23.92], [3.38, 4.73, 24.27], [-5.15, 5.01, 24.79], [0.13, 1.65, 25.19], [0.45, 7.1, 6.88], [1.63, 7.49, 7.73], [-2.53, 3.94, 8.01], [2.46, 6.5, 8.7], [2.25, 4.99, 9.22], [-4.27, 4.74, 9.75], [-1.76, 4.74, 10.45], [-0.26, 5.02, 10.98], [-0.09, 6.55, 11.46], [-0.22, 9.05, 12.21], [-0.41, 7.53, 12.71], [-1.65, 2.24, 13.2], [0.59, 7.26, 13.94], [-2.65, 2.51, 14.43], [-2.46, 4.03, 14.92], [2.43, 6.54, 15.67], [2.24, 5.02, 16.16], [-4.3, 4.75, 16.65], [-1.79, 4.75, 17.4], [-0.27, 5.02, 17.89], [-0.09, 6.54, 18.38], [-0.22, 9.05, 19.12], [-0.41, 7.53, 19.61], [-1.65, 2.2, 20.08], [0.59, 7.23, 20.85], [2.11, 7.51, 21.32], [-2.43, 4.03, 21.74], [2.47, 6.57, 22.59], [2.26, 5.08, 23.16], [-4.23, 4.74, 23.5], [-1.69, 4.68, 24.21], [-0.42, 5.44, 24.86], [-0.75, 7.06, 24.83], [-2.52, 5.87, 37.92], [3.98, 4.78, 37.66], [2.32, 3.02, 36.85], [0.76, 1.37, 37.07], [-0.82, 7.67, 37.04], [-4.03, 4.28, 36.37], [-2.37, 6.02, 35.58], [3.63, 4.4, 35.26], [0.56, 1.16, 34.71], [2.12, 2.81, 34.44], [-4.26, 4.04, 34.11], [-1.05, 7.43, 33.8], [-2.74, 5.63, 33.18], [4.02, 4.83, 32.8], [2.34, 3.03, 32.16], [0.8, 1.4, 31.92], [-0.81, 7.67, 31.54], [-4.0, 4.3, 31.35], [-2.32, 6.05, 30.72], [3.69, 4.42, 30.35], [0.57, 1.17, 29.67], [2.16, 2.81, 29.55], [-4.21, 4.07, 29.08], [-1.0, 7.44, 28.84], [-2.71, 5.72, 28.2], [3.94, 4.79, 27.89], [2.42, 3.05, 27.29], [0.88, 1.54, 26.75], [-0.78, 7.63, 26.41], [-4.12, 4.31, 26.69], [0.13, 3.36, 37.92], [1.33, 7.29, 37.66], [-0.33, 5.53, 36.85], [-1.89, 3.88, 37.07], [1.83, 5.16, 37.04], [-1.38, 1.77, 36.37], [0.28, 3.51, 35.58], [0.98, 6.91, 35.26], [-2.09, 3.67, 34.71], [-0.53, 5.31, 34.44], [-1.61, 1.53, 34.11], [1.6, 4.92, 33.8], [-0.09, 3.12, 33.18], [1.37, 7.34, 32.8], [-0.31, 5.54, 32.16], [-1.85, 3.91, 31.92], [1.85, 5.17, 31.53], [-1.36, 1.79, 31.3], [0.31, 3.56, 30.74], [1.01, 6.98, 30.33], [-2.05, 3.7, 29.63], [-0.51, 5.34, 29.51], [-1.56, 1.6, 28.98], [1.63, 4.94, 29.03], [0.05, 3.15, 28.22], [1.27, 7.24, 27.82], [-0.3, 5.44, 27.15], [-1.92, 3.89, 27.1], [1.85, 5.14, 26.76], [-1.42, 1.81, 26.58]], "relaxed_positions_A": [[0.73, 2.08, 6.88], [1.91, 2.48, 7.73], [2.5, 3.94, 8.01], [-2.57, 6.5, 8.7], [-2.77, 4.99, 9.22], [0.75, 4.74, 9.75], [3.26, 4.74, 10.45], [-5.29, 5.02, 10.98], [0.19, 1.53, 11.46], [0.05, 4.03, 12.21], [-0.14, 2.51, 12.71], [-1.92, 7.26, 13.2], [0.86, 2.24, 13.94], [2.38, 2.51, 14.43], [2.56, 4.03, 14.92], [-2.6, 6.54, 15.67], [-2.79, 5.02, 16.16], [0.73, 4.75, 16.65], [3.24, 4.75, 17.4], [-5.3, 5.02, 17.89], [0.19, 1.53, 18.38], [0.05, 4.03, 19.12], [-0.14, 2.51, 19.61], [-1.94, 7.35, 20.12], [0.85, 2.22, 20.86], [2.35, 2.55, 21.35], [2.38, 4.06, 21.91], [-2.54, 6.55, 22.54], [-2.7, 5.02, 22.97], [0.84, 5.04, 23.88], [3.4, 4.73, 24.25], [-5.14, 5.03, 24.76], [0.13, 1.67, 25.16], [0.45, 7.1, 6.88], [1.63, 7.49, 7.73], [-2.53, 3.94, 8.01], [2.46, 6.5, 8.7], [2.25, 4.99, 9.22], [-4.27, 4.74, 9.75], [-1.76, 4.74, 10.45], [-0.26, 5.02, 10.98], [-0.09, 6.55, 11.46], [-0.22, 9.05, 12.21], [-0.41, 7.53, 12.71], [-1.65, 2.24, 13.2], [0.59, 7.26, 13.94], [-2.65, 2.51, 14.43], [-2.46, 4.03, 14.92], [2.43, 6.54, 15.67], [2.24, 5.02, 16.16], [-4.3, 4.75, 16.65], [-1.79, 4.75, 17.4], [-0.27, 5.02, 17.89], [-0.09, 6.54, 18.38], [-0.22, 9.05, 19.12], [-0.41, 7.53, 19.61], [-1.66, 2.2, 20.06], [0.59, 7.24, 20.85], [2.12, 7.52, 21.3], [-2.42, 4.05, 21.72], [2.49, 6.59, 22.57], [2.28, 5.1, 23.14], [-4.21, 4.76, 23.47], [-1.67, 4.7, 24.18], [-0.39, 5.46, 24.86], [-0.71, 7.08, 24.8], [-2.55, 5.85, 37.98], [3.96, 4.76, 37.72], [2.29, 3.0, 36.91], [0.73, 1.35, 37.13], [-0.84, 7.65, 37.1], [-4.05, 4.26, 36.43], [-2.4, 6.0, 35.63], [3.6, 4.38, 35.31], [0.53, 1.14, 34.76], [2.09, 2.79, 34.5], [-4.28, 4.02, 34.16], [-1.07, 7.41, 33.85], [-2.77, 5.61, 33.23], [3.99, 4.81, 32.85], [2.31, 3.01, 32.21], [0.77, 1.38, 31.98], [-0.83, 7.66, 31.62], [-4.03, 4.27, 31.38], [-2.32, 6.05, 30.76], [3.62, 4.36, 30.36], [0.54, 1.14, 29.74], [2.11, 2.76, 29.52], [-4.25, 4.06, 29.1], [-1.02, 7.42, 28.84], [-2.76, 5.68, 28.24], [3.93, 4.8, 27.89], [2.42, 3.04, 27.3], [0.9, 1.55, 26.7], [-0.8, 7.61, 26.4], [-4.13, 4.31, 26.68], [0.1, 3.34, 37.98], [1.31, 7.27, 37.72], [-0.36, 5.51, 36.91], [-1.92, 3.86, 37.13], [1.81, 5.14, 37.1], [-1.4, 1.75, 36.43], [0.25, 3.49, 35.63], [0.95, 6.89, 35.31], [-2.12, 3.65, 34.76], [-0.56, 5.3, 34.5], [-1.63, 1.51, 34.16], [1.58, 4.9, 33.85], [-0.12, 3.1, 33.23], [1.34, 7.32, 32.85], [-0.34, 5.52, 32.21], [-1.88, 3.89, 31.98], [1.82, 5.16, 31.6], [-1.39, 1.76, 31.35], [0.3, 3.56, 30.77], [0.94, 6.91, 30.36], [-2.11, 3.65, 29.7], [-0.58, 5.29, 29.45], [-1.58, 1.57, 29.04], [1.6, 4.93, 29.02], [-0.0, 3.1, 28.26], [1.27, 7.24, 27.83], [-0.32, 5.42, 27.15], [-1.94, 3.89, 27.06], [1.81, 5.1, 26.73], [-1.43, 1.79, 26.62]], "largest_force_eV_per_A": 0.068}, "notes_on_the_results": {"warnings": ["Alone, the slab of SiO₂ has rearranged, moving an atom of O by 2.7 Å. Its bare levels are that slab's, and the work is measured against it.", "The method joins the film to the table's slab again only where under 0.5 J/m² of work is left, so this joined cell is the search's own, and may not be the lowest. A lower one would have a higher work, and could have another line-up and dipole.", "The comparison with measurements had each search's own bare slabs and joined cell, so it doesn't test a work that is found this way."]}, "run_times": ["structure search with the learned potential PET-MAD and D3 (126 atoms): 608 s on 16 vCPUs (AMD EPYC).", "r²SCAN+rVV10 potentials and edges of a bulk crystal in our DFT code (6 atoms): 6 s on 16 vCPUs (AMD EPYC).", "HSE06 band edges of a bulk crystal in our DFT code (6 atoms): 8 s on 16 vCPUs (AMD EPYC).", "r²SCAN+rVV10 relaxation of a slab in our DFT code, 7 runs (60 to 126 atoms): 53 to 278 s each on 16 vCPUs (AMD EPYC, Intel Xeon).", "r²SCAN+rVV10 single point of a slab in our DFT code, 7 runs (60 to 126 atoms): 55 to 918 s each on 16 vCPUs (AMD EPYC, Intel Xeon).", "r²SCAN+rVV10 single point of the table's slab in our DFT code (66 atoms): 69 s on 16 vCPUs (AMD EPYC).", "HSE06 band edges of SiO₂, at listed points and over the zone, in our DFT code (6 atoms): 9 s on 16 vCPUs (AMD EPYC)."]}